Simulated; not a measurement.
{"formula": "Al2GeO4", "space_group": "Ama2", "property": "orbital make-up of the electronic states", "method": {"name": "r²SCAN, with Löwdin's projections of the states", "program": "our DFT code", "known_error": "In our tests on 61 crystals, our DFT code and VASP agreed within 0.05 eV on a centre and 1 point on a share nine times in ten, but another choice of orbitals often changes a share by 10 to 60% of itself, and typically moves a centre by 0.1 eV, or by 0.3 for an early metal's d and 0.7 for a metal's p."}, "notes": ["Our DFT code projects the states on free atoms' orbitals, made orthogonal by Löwdin's method, and our own script averages over energy, so counts and shares are approximate.", "A shell's centre is the mean energy of the middle 80% of its filled states, over all its element's atoms, and its marks are the means around their 10% and 90% points. Its count includes its share of the bonds, so a formally empty shell has one too.", "What a shell has below the lowest energy that is counted, as in the 2s bands of N, O and F, is left out, so its count can be short.", "Energies are from the valence-band top, and states are counted down to −12 eV, or −17 for Ge 4s. A shell may have gaps between its marks, so its centre is a mean and needn't be a level. Weight in a distant band can pull a mark far out, and the centre too.", "The shares of the highest filled and the lowest empty state are means over any states that are degenerate with them. Those within 0.3 eV can differ, since a flatter band nearby can outweigh that state.", "The rest of the states lies in shells that aren't named, such as most elements' outer s, or in no orbital, as between the atoms.", "The remaining notes are on the crystal's structure and ground state.", "The gap in r²SCAN is typically 20 to 30% too narrow, by our tests."], "structure": {"cell": {"a": 8.102, "b": 9.571, "c": 4.963}, "sites": [["Al", "8c", 0.0522, 0.1677, 0], ["Ge", "4b", 0.25, 0.0825, 0.4914], ["O", "4a", 0, 0, 0.0708], ["O", "4b", 0.25, 0.1882, 0.1622], ["O", "8c", 0.0763, 0.2042, 0.6511]], "relaxed_in": "r²SCAN", "starting_structure": "a guess, made by putting other elements into another crystal's structure, and relaxing or resizing it with learned potentials"}, "values": {"filled_shells": {"Al 3p": {"electrons_per_atom": 0.7, "centre_eV": -4.1, "lower_mark_eV": -6.6, "upper_mark_eV": -1.6}, "Ge 4s": {"electrons_per_atom": 1.5, "centre_eV": -4.25, "lower_mark_eV": -7.9, "upper_mark_eV": -0.2}, "Ge 4p": {"electrons_per_atom": 1.2, "centre_eV": -2.82, "lower_mark_eV": -5.7, "upper_mark_eV": -0.2}, "O 2p": {"electrons_per_atom": 5.2, "centre_eV": -3.45, "lower_mark_eV": -6.4, "upper_mark_eV": -1.1}}, "shares_within_0.3_eV_of_the_valence_band_top_percent": {"O 2p": 43, "Ge 4s": 32, "Ge 4p": 20, "Al 3p": 2, "the rest": 3}, "shares_within_0.3_eV_of_the_conduction_band_bottom_percent": {"Ge 4p": 56, "O 2p": 13, "Al 3p": 9, "Ge 4s": 1, "the rest": 22}, "shares_of_the_highest_filled_state_percent": {"O 2p": 46, "Ge 4s": 31, "Ge 4p": 19, "Al 3p": 2, "the rest": 3}, "shares_of_the_lowest_empty_state_percent": {"Ge 4p": 61, "O 2p": 12, "Al 3p": 6, "the rest": 21}}, "ground_state": {"method": "r²SCAN", "program": "our DFT code", "energy_above_hull_meV_per_atom": 139, "magnetic_order": "none"}, "run_times": {"this_property": ["Our DFT code, r²SCAN single point with density of states (14 atoms, 108 k-points, 1,183-point k-mesh for the density of states): 21 s on 16 vCPUs (AMD EPYC)."]}}